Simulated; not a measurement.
{"material": "Pm-3m HfRu(111) on P6₃/mmc Al₅C₃N(0001)", "family": "metals on semiconductors and insulators", "design": {"substrate": "Al5C3N", "film": "HfRu", "fit": 1}, "method": "One abrupt interface between two stoichiometric slabs in vacuum, at 0 K, with the film strained to the substrate. Indices are on the axes of each space group's standard setting. Each crystal was relaxed beforehand in r²SCAN+rVV10 in VASP. The learned potential PET-MAD ranked its faces and endings, and with D3 chose the arrangement, and but for magnetic metals and some other magnets set the film's thinning and inner displacements and each slab's far face, which DFT holds as they are. r²SCAN+rVV10 in our DFT code (PAW, 480 eV, dipole correction) relaxed up to 6 Å on each side of the interface, and the same atoms of each slab alone, for up to three pairs of endings. The values are those of the pair with the highest work of separation less the cost of its two cuts, which is the potential's less what the bare slabs gain in DFT. Band edges are those of the unstrained bulk crystals in HSE06, plus any spin–orbit shift from r²SCAN in VASP, lined up by the atoms' potentials in each slab's middle, and followed to the interface along any field there.", "check_against_measurements": {"summary": "The barriers were compared with published measurements on 249 pairs, whatever face was measured and with a pair's two barriers related by its measured gap, and were 0.45 eV off for electrons and 0.53 for holes (root mean square), with the largest misses on wide gaps. Their differences between two substrates under one metal beat predicting none, though for electrons only narrowly without the gaps of over 5 eV, but those between two metals on one substrate didn't: they were 0.44 eV off against 0.38, though 70% of those measured at 0.2 eV or more had the right sign. The works were compared with those of 62 pairs, mostly from liquid drops on ceramics or glass and then raised by 28% (the median by which the solid metals' calculated surface energies exceed their liquids' measured surface tensions), and were 0.76 J/m² too high on average, most of all on nitrides, SiC and diamond, and their differences were worse than predicting none (1.04 against 0.54 J/m²). The dipole is unchecked. Where two metals' barriers were calculated to differ by 0.65 eV or more, the measured difference was typically a third of that, so a ranking of metals is the calculation's, and may not hold in real contacts. The 25 electron barriers that were calculated at 0.6 eV or less, with 1.5 eV or more for holes, were 0.5 eV too low on average. About a fifth of the library was added after this comparison: most of its magnets, ordered alloys and semimetals, every crystal of over 24 atoms, and those with Pr, Nd or a noble gas. Eleven electron barriers with those metals, seven of them Cr's, were then 0.77 eV off, or 0.43 without Cr on BN, which was 2.2 eV too low. Three more were stopped unfinished.", "properties": {"electron barrier": {"bar": "missed, with an error in a change of substrate of 0.63 eV, against a bar of 0.40 and 1.31 for predicting no change", "least_change_taken_as_resolved": "0.65 eV"}, "hole barrier": {"bar": "missed, with an error in a change of substrate of 0.80 eV, against a bar of 0.40 and 1.71 for predicting no change", "least_change_taken_as_resolved": "0.8 eV"}}, "failed": {"a barrier's change between two metals on one substrate": "an error of 0.44 eV, against a bar of 0.40 and 0.38 for predicting no change", "work of separation": "an error in a change of 1.04 J/m², against a bar of 0.45 and 0.54 for predicting no change"}}, "known_limit": "Against measurements of liquid metals on crystals with a gap, this method's works of separation did worse than predicting no change. They are those of ideal, clean faces, and can be many times the measured ones, above all on diamond, SiC and nitrides.", "warnings": ["Nothing tests how far the two crystals would react in time, or whether this interface could be grown. Other faces, endings or oxygen contents can give very different values."], "substrate": {"formula": "Al5C3N", "space_group": "P6_3/mmc", "lattice_lengths_A": [3.322, 3.322, 20.757], "face": "(0001)", "cells_in_the_ending": 1, "outer_planes_before_relaxing": "AlC, Al at 2.2 Å", "on_the_relaxed_bare_face": "each element's outermost atom lies at a depth of 0.0 Å for Al, 0.2 Å for C and 8.4 Å for N", "hse06_gap_eV": 2.3, "r2scan_rvv10_gap_without_spin_orbit_coupling_eV": 1.8, "spin_orbit_coupling_included": false, "bare_ionisation_energy_eV": 4.83, "bare_electron_affinity_eV": 2.53}, "film": {"formula": "HfRu", "space_group": "Pm-3m", "lattice_lengths_A": [3.219, 3.219, 3.219], "face": "(111)", "cells_in_the_ending": 1, "outer_planes_before_relaxing": "Ru, Hf at 0.9 Å, Ru at 1.9 Å, Hf at 2.8 Å", "on_the_relaxed_bare_face": "each element's outermost atom lies at a depth of 0.0 Å for Ru and 0.7 Å for Hf", "note": "The lattice lengths are the unstrained crystal's, and the bare levels the strained film's.", "bare_work_function_eV": 4.13}, "fit": "4 cells of HfRu(111) on 7 of Al₅C₃N(0001), with [01-1] along [5-4-10], in 66.9 Å² and 182 atoms; the film is strained by −3.5% and −3.5% in the plane and +3.9% along its normal", "values": {"electron_barrier_eV": 0.46, "hole_barrier_eV": 1.84, "work_of_separation_J_per_m2": 2.39, "shortest_distance_across_A": 2.14, "interface_dipole_eV": 1.14}, "standard_errors": {}, "definitions": {"electron_barrier_eV": "The substrate's conduction edge less the Fermi level.", "hole_barrier_eV": "The Fermi level less the substrate's valence edge.", "work_of_separation_J_per_m2": "The energy to part the interface into two relaxed slabs, with the film still strained.", "shortest_distance_across_A": "The shortest distance between an atom of the substrate and one of the film.", "interface_dipole_eV": "How far joining raises the film's levels against the substrate's, from where a common vacuum level puts them."}, "search": ["the learned potential PET-MAD, with D3's dispersion, relaxed 64 placings of 4 pairs of endings, and has a work of separation of 2.58 J/m² for this one", "Al₅C₃N ends, before relaxing and in one cell of its face, in AlC, Al at 2.2 Å", "HfRu ends, before relaxing and in one cell of its face, in Ru, Hf at 0.9 Å, Ru at 1.9 Å, Hf at 2.8 Å"], "other_endings": ["in the same DFT with HfRu ending in Hf, Ru at 0.9 Å, Hf at 1.9 Å, Ru at 2.8 Å, which ranks 0.62 J/m² behind: electron barrier 0.56 eV, hole barrier 1.74 eV, dipole +0.03 eV and work of separation 1.75 J/m², with a bare work function of 3.12 eV for HfRu and Hf–C nearest across (its joined cell's furthest atom, of Al, moved 0.91 Å)", "in the same DFT with Al₅C₃N ending in AlN, AlC at 2.1 Å, which ranks 0.67 J/m² behind: electron barrier 0.42 eV, hole barrier 1.89 eV, dipole +0.75 eV and work of separation 1.72 J/m², with a bare ionisation energy of 5.27 eV for Al₅C₃N and Ru–N nearest across (its joined cell's furthest atom, of Al, moved 0.78 Å)"], "bonding": "shortest distance across 2.14 Å (Ru–C, the film's atom first); contacts within 1.17 times their covalent radii and 0.7 Å of both atoms' shortest: Ru–C 6.0 per nm² at 2.14–2.45 Å, Ru–Al 19.4 per nm² at 2.37–3.12 Å, Hf–Al 9.0 per nm² at 2.73–3.27 Å, Hf–C 4.5 per nm² at 2.76–2.77 Å", "structure": {"cell_A": [[-1.661, 8.631, 0.0], [-6.645, -5.754, 0.0], [0.0, 0.0, 46.08]], "symbols": "Al N Al C Al C Al C Al Al N Al C Al C Al C Al Al N Al C Al C Al C Al Al N Al C Al C Al C Al Al N Al C Al C Al C Al Al N Al C Al C Al C Al Al N Al C Al C Al C Al Al N Al C Al C Al C Al Al N Al C Al C Al C Al Al N Al C Al C Al C Al Al N Al C Al C Al C Al Al N Al C Al C Al C Al Al N Al C Al C Al C Al Al N Al C Al C Al C Al Hf Ru Hf Ru Hf Ru Hf Ru Hf Ru Hf Ru Hf Ru Hf Ru Hf Ru Hf Ru Hf Ru Hf Ru Hf Ru Hf Ru Hf Ru Hf Ru Hf Ru Hf Ru Hf Ru Hf Ru Hf Ru Hf Ru Hf Ru Hf Ru Hf Ru Hf Ru Hf Ru Hf Ru", "substrate_atoms": 126, "positions_from_the_learned_potential_A": [[-3.32, -1.92, 6.73], [-4.98, -2.88, 6.59], [-4.98, -2.88, 8.62], [-3.32, -1.92, 8.95], [-3.32, -1.92, 10.86], [-4.98, -2.88, 11.85], [-4.98, -0.96, 12.84], [-4.98, -0.96, 14.75], [-4.98, -2.88, 15.05], [-4.98, -0.96, 17.04], [-4.98, -2.88, 17.04], [-4.98, -2.88, 19.03], [-4.98, -0.96, 19.32], [-5.03, -0.98, 21.23], [-5.02, -2.86, 22.23], [-3.32, -1.92, 23.13], [-3.32, -1.92, 25.01], [-4.97, -2.91, 25.36], [-4.98, 0.96, 6.73], [-6.64, -0.0, 6.59], [-6.64, -0.0, 8.62], [-4.98, 0.96, 8.95], [-4.98, 0.96, 10.86], [-6.64, 0.0, 11.85], [-6.64, 1.92, 12.84], [-6.64, 1.92, 14.75], [-6.64, 0.0, 15.05], [-6.64, 1.92, 17.04], [-6.64, 0.0, 17.04], [-6.64, 0.0, 19.03], [-6.64, 1.92, 19.32], [-6.64, 1.92, 21.22], [-6.62, -0.02, 22.25], [-4.91, 1.02, 23.13], [-4.89, 1.11, 25.05], [-6.44, 0.05, 25.18], [-1.66, 0.96, 6.73], [-3.32, -0.0, 6.59], [-3.32, -0.0, 8.62], [-1.66, 0.96, 8.95], [-1.66, 0.96, 10.86], [-3.32, 0.0, 11.85], [-3.32, 1.92, 12.84], [-3.32, 1.92, 14.75], [-3.32, 0.0, 15.05], [-3.32, 1.92, 17.04], [-3.32, 0.0, 17.04], [-3.32, 0.0, 19.03], [-3.32, 1.92, 19.32], [-3.29, 1.93, 21.22], [-3.29, 0.03, 22.23], [-1.67, 1.02, 23.29], [-1.62, 0.96, 25.3], [-3.36, 0.01, 25.36], [-3.32, 3.83, 6.73], [-4.98, 2.87, 6.59], [-4.98, 2.87, 8.62], [-3.32, 3.83, 8.95], [-3.32, 3.84, 10.86], [-4.98, 2.88, 11.85], [-4.98, 4.8, 12.84], [-4.98, 4.8, 14.75], [-4.98, 2.88, 15.05], [-4.98, 4.8, 17.04], [-4.98, 2.88, 17.04], [-4.98, 2.88, 19.03], [-4.98, 4.8, 19.32], [-4.94, 4.76, 21.22], [-4.99, 2.91, 22.25], [-3.27, 3.82, 23.29], [-3.35, 3.81, 25.29], [-5.13, 3.04, 25.19], [-6.64, 3.83, 6.73], [-8.3, 2.87, 6.59], [-8.3, 2.87, 8.62], [-6.64, 3.83, 8.95], [-6.64, 3.84, 10.86], [0.0, 0.0, 11.85], [-6.64, -3.84, 12.84], [-6.64, -3.84, 14.75], [0.0, 0.0, 15.05], [-6.64, -3.84, 17.04], [0.0, 0.0, 17.04], [0.0, 0.0, 19.03], [-6.64, -3.84, 19.32], [-6.67, -3.81, 21.22], [-0.03, -0.02, 22.25], [-6.73, 3.87, 23.13], [-6.82, 3.84, 25.05], [-1.72, 8.42, 25.2], [-6.64, -1.92, 6.73], [-1.66, 2.87, 6.59], [-1.66, 2.87, 8.62], [-6.64, -1.92, 8.95], [-6.64, -1.92, 10.86], [-1.66, 2.88, 11.85], [-1.66, 4.8, 12.84], [-1.66, 4.8, 14.75], [-1.66, 2.88, 15.05], [-1.66, 4.8, 17.04], [-1.66, 2.88, 17.04], [-1.66, 2.88, 19.03], [-1.66, 4.8, 19.32], [-1.67, 4.76, 21.22], [-1.66, 2.88, 22.28], [-6.69, -1.95, 23.29], [-6.66, -1.88, 25.29], [-1.66, 2.88, 25.92], [-1.66, 6.71, 6.73], [-3.32, 5.75, 6.59], [-3.32, 5.75, 8.62], [-1.66, 6.71, 8.95], [-1.66, 6.71, 10.86], [-3.32, 5.75, 11.85], [-1.66, -0.96, 12.84], [-1.66, -0.96, 14.75], [-3.32, 5.75, 15.05], [-1.66, -0.96, 17.04], [-3.32, 5.75, 17.04], [-3.32, 5.75, 19.03], [-1.66, -0.96, 19.32], [-1.65, -0.91, 21.23], [-3.32, 5.71, 22.23], [-1.65, 6.62, 23.13], [-1.58, 6.56, 25.04], [-3.3, 5.78, 25.36], [-2.49, 0.49, 39.49], [-6.64, -4.78, 38.49], [-2.49, 7.21, 37.67], [-2.49, 0.49, 36.64], [-6.64, -4.79, 35.68], [-2.49, 7.2, 34.69], [-2.49, 0.49, 33.73], [-6.64, -4.79, 32.76], [-2.48, 7.21, 31.78], [-2.48, 0.49, 30.85], [-6.61, -4.76, 29.82], [-2.5, 7.19, 28.98], [-2.3, 0.42, 27.85], [-6.44, -4.57, 27.08], [-6.64, 1.93, 39.49], [-4.15, 2.41, 38.49], [-4.98, 0.01, 37.67], [-6.64, 1.93, 36.64], [-4.15, 2.41, 35.68], [-4.98, 0.01, 34.69], [-6.64, 1.93, 33.73], [-4.15, 2.41, 32.76], [-4.99, 0.01, 31.78], [-6.64, 1.93, 30.83], [-4.14, 2.37, 29.82], [-4.96, 0.01, 28.98], [-6.64, 1.92, 27.83], [-4.05, 2.12, 27.08], [-3.32, 4.81, 39.49], [-7.47, -0.46, 38.49], [-1.66, 2.89, 37.67], [-3.32, 4.81, 36.64], [-7.47, -0.47, 35.68], [-1.66, 2.89, 34.69], [-3.32, 4.8, 33.73], [-7.48, -0.47, 32.76], [-1.66, 2.88, 31.78], [-3.32, 4.79, 30.85], [-7.51, -0.46, 29.82], [-1.66, 2.88, 28.88], [-3.47, 4.67, 27.86], [-1.12, 5.34, 27.08], [-5.81, -2.38, 39.49], [-3.32, -1.9, 38.49], [-5.81, 4.33, 37.67], [-5.81, -2.39, 36.64], [-3.32, -1.91, 35.68], [-5.81, 4.33, 34.69], [-5.81, -2.39, 33.73], [-3.32, -1.91, 32.76], [-5.81, 4.31, 31.78], [-5.82, -2.38, 30.85], [-3.32, -1.91, 29.88], [-5.82, 4.33, 28.98], [-5.85, -2.2, 27.85], [-3.32, -1.91, 27.13]], "relaxed_positions_A": [[-3.32, -1.92, 6.73], [-4.98, -2.88, 6.59], [-4.98, -2.88, 8.62], [-3.32, -1.92, 8.95], [-3.32, -1.92, 10.86], [-4.98, -2.88, 11.85], [-4.98, -0.96, 12.84], [-4.98, -0.96, 14.75], [-4.98, -2.88, 15.05], [-4.98, -0.96, 17.04], [-4.98, -2.88, 17.04], [-4.98, -2.88, 19.03], [-4.98, -0.96, 19.32], [-5.03, -0.97, 21.24], [-5.01, -2.87, 22.23], [-3.32, -1.92, 23.17], [-3.32, -1.91, 25.05], [-4.98, -2.9, 25.43], [-4.98, 0.96, 6.73], [-6.64, -0.0, 6.59], [-6.64, -0.0, 8.62], [-4.98, 0.96, 8.95], [-4.98, 0.96, 10.86], [-6.64, 0.0, 11.85], [-6.64, 1.92, 12.84], [-6.64, 1.92, 14.75], [-6.64, 0.0, 15.05], [-6.64, 1.92, 17.04], [-6.64, 0.0, 17.04], [-6.64, 0.0, 19.03], [-6.64, 1.92, 19.32], [-6.64, 1.92, 21.23], [-6.62, -0.01, 22.23], [-4.92, 1.02, 23.16], [-4.9, 1.11, 25.07], [-6.45, 0.06, 25.26], [-1.66, 0.96, 6.73], [-3.32, -0.0, 6.59], [-3.32, -0.0, 8.62], [-1.66, 0.96, 8.95], [-1.66, 0.96, 10.86], [-3.32, 0.0, 11.85], [-3.32, 1.92, 12.84], [-3.32, 1.92, 14.75], [-3.32, 0.0, 15.05], [-3.32, 1.92, 17.04], [-3.32, 0.0, 17.04], [-3.32, 0.0, 19.03], [-3.32, 1.92, 19.32], [-3.29, 1.93, 21.23], [-3.3, 0.02, 22.23], [-1.66, 1.01, 23.31], [-1.61, 0.95, 25.29], [-3.36, 0.02, 25.44], [-3.32, 3.83, 6.73], [-4.98, 2.87, 6.59], [-4.98, 2.87, 8.62], [-3.32, 3.83, 8.95], [-3.32, 3.84, 10.86], [-4.98, 2.88, 11.85], [-4.98, 4.8, 12.84], [-4.98, 4.8, 14.75], [-4.98, 2.88, 15.05], [-4.98, 4.8, 17.04], [-4.98, 2.88, 17.04], [-4.98, 2.88, 19.03], [-4.98, 4.8, 19.32], [-4.95, 4.77, 21.24], [-4.99, 2.9, 22.22], [-3.29, 3.81, 23.31], [-3.36, 3.8, 25.29], [-5.13, 3.03, 25.28], [-6.64, 3.83, 6.73], [-8.3, 2.87, 6.59], [-8.3, 2.87, 8.62], [-6.64, 3.83, 8.95], [-6.64, 3.84, 10.86], [0.0, 0.0, 11.85], [-6.64, -3.84, 12.84], [-6.64, -3.84, 14.75], [0.0, 0.0, 15.05], [-6.64, -3.84, 17.04], [0.0, 0.0, 17.04], [0.0, 0.0, 19.03], [-6.64, -3.84, 19.32], [-6.66, -3.82, 21.23], [-0.02, -0.01, 22.22], [-6.73, 3.87, 23.17], [-6.82, 3.85, 25.08], [-1.72, 8.44, 25.27], [-6.64, -1.92, 6.73], [-1.66, 2.87, 6.59], [-1.66, 2.87, 8.62], [-6.64, -1.92, 8.95], [-6.64, -1.92, 10.86], [-1.66, 2.88, 11.85], [-1.66, 4.8, 12.84], [-1.66, 4.8, 14.75], [-1.66, 2.88, 15.05], [-1.66, 4.8, 17.04], [-1.66, 2.88, 17.04], [-1.66, 2.88, 19.03], [-1.66, 4.8, 19.32], [-1.67, 4.77, 21.23], [-1.66, 2.88, 22.27], [-6.69, -1.94, 23.31], [-6.67, -1.86, 25.3], [-1.67, 2.88, 25.86], [-1.66, 6.71, 6.73], [-3.32, 5.75, 6.59], [-3.32, 5.75, 8.62], [-1.66, 6.71, 8.95], [-1.66, 6.71, 10.86], [-3.32, 5.75, 11.85], [-1.66, -0.96, 12.84], [-1.66, -0.96, 14.75], [-3.32, 5.75, 15.05], [-1.66, -0.96, 17.04], [-3.32, 5.75, 17.04], [-3.32, 5.75, 19.03], [-1.66, -0.96, 19.32], [-1.65, -0.92, 21.24], [-3.32, 5.72, 22.22], [-1.65, 6.63, 23.16], [-1.58, 6.57, 25.07], [-3.29, 5.79, 25.44], [-2.48, 0.49, 39.55], [-6.64, -4.78, 38.56], [-2.49, 7.2, 37.74], [-2.49, 0.49, 36.7], [-6.64, -4.79, 35.74], [-2.49, 7.2, 34.76], [-2.49, 0.49, 33.79], [-6.64, -4.79, 32.83], [-2.49, 7.21, 31.84], [-2.47, 0.49, 30.92], [-6.61, -4.76, 29.9], [-2.49, 7.19, 29.07], [-2.28, 0.42, 27.92], [-6.4, -4.55, 27.16], [-6.64, 1.93, 39.55], [-4.15, 2.41, 38.56], [-4.98, 0.01, 37.74], [-6.64, 1.93, 36.7], [-4.15, 2.41, 35.74], [-4.98, 0.01, 34.76], [-6.64, 1.93, 33.79], [-4.15, 2.41, 32.83], [-4.99, 0.01, 31.84], [-6.64, 1.93, 30.91], [-4.15, 2.37, 29.9], [-4.98, 0.01, 29.07], [-6.65, 1.93, 27.94], [-4.08, 2.07, 27.18], [-3.32, 4.81, 39.55], [-7.47, -0.47, 38.56], [-1.66, 2.89, 37.74], [-3.32, 4.81, 36.7], [-7.47, -0.47, 35.74], [-1.66, 2.89, 34.76], [-3.32, 4.8, 33.79], [-7.47, -0.47, 32.83], [-1.66, 2.88, 31.84], [-3.33, 4.79, 30.92], [-7.51, -0.46, 29.91], [-1.66, 2.88, 28.98], [-3.47, 4.66, 27.92], [-1.15, 5.38, 27.17], [-5.81, -2.39, 39.55], [-3.32, -1.9, 38.56], [-5.81, 4.33, 37.74], [-5.81, -2.39, 36.7], [-3.32, -1.91, 35.74], [-5.81, 4.32, 34.76], [-5.81, -2.39, 33.79], [-3.32, -1.91, 32.83], [-5.81, 4.32, 31.84], [-5.82, -2.38, 30.92], [-3.32, -1.91, 29.93], [-5.82, 4.32, 29.06], [-5.87, -2.18, 27.92], [-3.32, -1.92, 27.2]], "largest_force_eV_per_A": 0.049}, "run_times": ["structure search with the learned potential PET-MAD and D3 (182 atoms): 493 s on 16 vCPUs (AMD EPYC).", "r²SCAN+rVV10 potentials and edges of a bulk crystal in our DFT code (18 atoms): 10 s on 16 vCPUs (AMD EPYC).", "HSE06 band edges of a bulk crystal in our DFT code (18 atoms): 8 s on 16 vCPUs (AMD EPYC).", "r²SCAN+rVV10 relaxation of a slab in our DFT code, 7 runs (56 to 182 atoms): 61 to 494 s each on 16 vCPUs (AMD EPYC, Intel Xeon).", "r²SCAN+rVV10 single point of a slab in our DFT code, 7 runs (56 to 182 atoms): 73 to 629 s each on 16 vCPUs (AMD EPYC, Intel Xeon)."]}